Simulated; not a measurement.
{"series": "Ru at the Σ5 (310)[001] symmetric tilt boundary of fcc metals", "what_changes": "the host", "about": "These values are gathered from the members' own records, and the series may have further members that aren't given here. A pair of members is compared in the methods that have both. The methods disagree on it if two put it in opposite orders, each by more than any stated margin, and it's otherwise too close to tell if one is within that margin. Signs are counted likewise. A percentage is null where the mean size is within the margin. Agreement between methods doesn't show that they're right.", "quantities": [{"quantity": "segregation energy, in eV: the guest's lowest form at the boundary less its lowest in the bulk, so negative where it's bound", "methods_and_checks": ["r²SCAN relaxations, from a learned potential's search, with the other methods as single points on those structures, scaled to their own lattices. They're at 0 K, with one guest in a small periodic cell. In our tests on 14 cases in metals, twice the area moved the lowest segregation energy by 0.04 eV on average (6% of the mean size, and at most 0.20 eV), and the change in the work of separation by 0.05 eV on average (5% of the mean size, and at most 0.39 eV). Harder searches on other potentials found a form over 0.05 eV lower, in the bulk or at the boundary, in none of 40 random cases, and on the faces in 1 of 40. This sort missed its lab check, of segregation energies in metals. Differences between guests' enthalpies in one metal were off by 0.43 eV, or 139% of their measured size. The median of three of our higher-energy boundaries stood for a polycrystal. Ours is the lowest site's energy at 0 K, while a measurement is made hot, and averages over many sites."], "members": [{"member": "Cu", "r²SCAN": -0.28, "PBEsol": -0.24, "RPBE": -0.08}, {"member": "Rh", "r²SCAN": -0.09, "PBEsol": -0.09, "RPBE": -0.08}, {"member": "Ir", "r²SCAN": -0.07, "PBEsol": -0.06, "RPBE": -0.06}], "agreement": {"margin": 0.05, "all methods": {"on_each_member's_sign": {"agree": 3, "disagree": 0}, "on_each_pair's_order": {"agree": 0, "disagree": 0, "too_close_to_tell": 3}}, "PBEsol against r²SCAN": {"on_each_member's_sign": {"agree": 3, "disagree": 0}, "on_each_pair's_order": {"agree": 2, "disagree": 0, "too_close_to_tell": 1}, "mean_difference": 0.0167, "mean_absolute_difference_as_percent_of_the_mean_size": 11.4, "mean_absolute_difference_in_changes_between_members_as_percent_of_their_mean_size": 19.0}, "RPBE against r²SCAN": {"on_each_member's_sign": {"agree": 3, "disagree": 0}, "on_each_pair's_order": {"agree": 0, "disagree": 0, "too_close_to_tell": 3}, "mean_difference": 0.0733, "mean_absolute_difference_as_percent_of_the_mean_size": 50.0, "mean_absolute_difference_in_changes_between_members_as_percent_of_their_mean_size": 90.5}}}, {"quantity": "change in the ideal work of separation, in eV for each guest, when the boundary is parted into two free faces, with the guest in its lowest form on or just under either face", "methods_and_checks": ["r²SCAN relaxations, from a learned potential's search, with the other methods as single points on those structures, scaled to their own lattices. They're at 0 K, with one guest in a small periodic cell. In our tests on 14 cases in metals, twice the area moved the lowest segregation energy by 0.04 eV on average (6% of the mean size, and at most 0.20 eV), and the change in the work of separation by 0.05 eV on average (5% of the mean size, and at most 0.39 eV). Harder searches on other potentials found a form over 0.05 eV lower, in the bulk or at the boundary, in none of 40 random cases, and on the faces in 1 of 40. This sort passed its lab check, of the sign of a guest's effect on cohesion in metals. Most of those measurements are loose, and the size of the change is unchecked."], "members": [{"member": "Cu", "r²SCAN": 0.21, "PBEsol": 0.18, "RPBE": 0.01}, {"member": "Rh", "r²SCAN": 0.0, "PBEsol": 0.0, "RPBE": 0.0}, {"member": "Ir", "r²SCAN": 0.02, "PBEsol": 0.02, "RPBE": 0.01}], "agreement": {"margin": 0.05, "all methods": {"on_each_member's_sign": {"agree": 0, "disagree": 0, "too_close_to_tell": 3}, "on_each_pair's_order": {"agree": 0, "disagree": 0, "too_close_to_tell": 3}}, "PBEsol against r²SCAN": {"on_each_member's_sign": {"agree": 1, "disagree": 0, "too_close_to_tell": 2}, "on_each_pair's_order": {"agree": 2, "disagree": 0, "too_close_to_tell": 1}, "mean_difference": -0.01, "mean_absolute_difference_as_percent_of_the_mean_size": 13.0, "mean_absolute_difference_in_changes_between_members_as_percent_of_their_mean_size": 14.3}, "RPBE against r²SCAN": {"on_each_member's_sign": {"agree": 0, "disagree": 0, "too_close_to_tell": 3}, "on_each_pair's_order": {"agree": 0, "disagree": 0, "too_close_to_tell": 3}, "mean_difference": -0.07, "mean_absolute_difference_as_percent_of_the_mean_size": 91.3, "mean_absolute_difference_in_changes_between_members_as_percent_of_their_mean_size": 95.2}}}]}